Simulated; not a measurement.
{"material": "P4/nmm SmSF(001) on P2₁/m PbTi₃O₇(001)", "family": "junctions of semiconductors and insulators", "design": {"substrate": "PbTi3O7", "film": "SmSF", "fit": 1}, "method": "One abrupt interface between two stoichiometric slabs in vacuum, at 0 K, with the film strained to the substrate. Indices are on the axes of each space group's standard setting. Each crystal was relaxed beforehand in r²SCAN+rVV10 in VASP. The learned potential PET-MAD ranked its faces and endings, and with D3 chose the arrangement, and but for magnetic metals and some other magnets set the film's thinning and inner displacements and each slab's far face, which DFT holds as they are. r²SCAN+rVV10 in our DFT code (PAW, 480 eV, dipole correction) relaxed up to 6 Å on each side of the interface, and the same atoms of each slab alone, for up to three pairs of endings. The values are those of the pair with the highest work of separation less the cost of its two cuts, which is the potential's less what the bare slabs gain in DFT. Band edges are those of the unstrained bulk crystals in HSE06, plus any spin–orbit shift from r²SCAN in VASP, lined up by the atoms' potentials in each slab's middle, and followed to the interface along any field there.", "check_against_measurements": {"summary": "The valence offsets were compared with published measurements on 103 pairs, whatever face was measured, and the conduction offsets on 40, many of them derived from measured gaps. They were 0.91 and 0.93 eV off (root mean square). Half of the valence offsets were within 0.38 eV, but 19 missed by over 1 eV, and the worst by 3.9 eV. Sorted afterwards, those with a face that is said to be made neutral by a partly filled plane, or with a warning of a field, did no better than predicting no change, and those with a gap of over 6 eV were about 1.2 eV off. The work and the dipole are unchecked. About a fifth of the library was added after this comparison: most of its magnets, ordered alloys and semimetals, every crystal of over 24 atoms, and those with Pr, Nd or a noble gas.", "properties": {"valence offset": {"bar": "missed, with a mean error in a change of 0.92 eV, against a bar of 0.35 and 1.76 for predicting no change", "least_change_taken_as_resolved": "0.95 eV"}, "conduction offset": {"bar": "missed, with a mean error in a change of 0.70 eV, against a bar of 0.35 and 1.42 for predicting no change", "least_change_taken_as_resolved": "0.95 eV"}}}, "known_limit": "Where our DFT code holds a lanthanide's 4f shell in the core, it uses pslibrary's PAW files with an added f projector. That projector was set by agreement with VASP, so a repeat in VASP isn't wholly independent.", "warnings": ["The 4f electrons of Sm are held in the core, as for a trivalent atom, by pslibrary's PAW files with an added f projector that was set by agreement with VASP.", "Nothing tests how far the two crystals would react in time, or whether this interface could be grown. Other faces, endings or oxygen contents can give very different values."], "caution": "Some of these results are doubtful; see the notes after them.", "substrate": {"formula": "PbTi3O7", "space_group": "P2_1/m", "lattice_lengths_A": [6.585, 3.808, 10.722], "face": "(001)", "cells_in_the_ending": 1, "outer_planes_before_relaxing": "PbO, TiO at 0.9 Å, O at 1.3 Å, O₂ at 2.5 Å", "on_the_relaxed_bare_face": "each element's outermost atom lies at a depth of 0.0 Å for O, 0.2 Å for Pb and 1.2 Å for Ti", "hse06_gap_eV": 3.29, "r2scan_rvv10_gap_without_spin_orbit_coupling_eV": 2.32, "spin_orbit_coupling_included": true, "bare_ionisation_energy_eV": 6.08, "bare_electron_affinity_eV": 2.8}, "film": {"formula": "SmSF", "space_group": "P4/nmm", "lattice_lengths_A": [3.866, 3.866, 6.854], "face": "(001)", "cells_in_the_ending": 1, "outer_planes_before_relaxing": "S, Sm at 0.9 Å, F₂ at 2.4 Å", "on_the_relaxed_bare_face": "each element's outermost atom lies at a depth of 0.0 Å for S, 0.9 Å for Sm and 2.5 Å for F", "note": "The lattice lengths are the unstrained crystal's, and the bare levels the strained film's.", "hse06_gap_eV": 2.04, "r2scan_rvv10_gap_without_spin_orbit_coupling_eV": 1.6, "spin_orbit_coupling_included": true, "bare_ionisation_energy_eV": 7.12, "bare_electron_affinity_eV": 5.09}, "fit": "5 cells of SmSF(001) on 3 of PbTi₃O₇(001), with [100] along [010], in 75.2 Å² and 222 atoms; the film is strained by +2.2% and −1.5% in the plane and −0.1% along its normal", "values": {"valence_offset_eV": 0.81, "conduction_offset_eV": -0.44, "work_of_separation_J_per_m2": 0.86, "shortest_distance_across_A": 2.21, "interface_dipole_eV": 1.85, "alignment": "straddling (type I), with the lower conduction edge in SmSF and the higher valence edge in SmSF"}, "standard_errors": {}, "definitions": {"valence_offset_eV": "The film's valence edge less the substrate's.", "conduction_offset_eV": "The film's conduction edge less the substrate's.", "work_of_separation_J_per_m2": "The energy to part the interface into two relaxed slabs, with the film still strained.", "shortest_distance_across_A": "The shortest distance between an atom of the substrate and one of the film.", "interface_dipole_eV": "How far joining raises the film's levels against the substrate's, from where a common vacuum level puts them."}, "search": ["the learned potential PET-MAD, with D3's dispersion, relaxed 32 placings of 2 pairs of endings, and has a work of separation of 1.05 J/m² for this one", "PbTi₃O₇ ends, before relaxing and in one cell of its face, in PbO, TiO at 0.9 Å, O at 1.3 Å, O₂ at 2.5 Å", "SmSF ends, before relaxing and in one cell of its face, in S, Sm at 0.9 Å, F₂ at 2.4 Å", "the potential has no spin, and was given Y in place of Sm"], "other_endings": ["in the same DFT with PbTi₃O₇ ending in O, TiO at 0.8 Å, O at 1.0 Å, Ti at 1.6 Å, which ranks 0.33 J/m² behind: valence offset +0.43 eV, conduction offset −0.82 eV, dipole +0.36 eV and work of separation 0.54 J/m², with a bare ionisation energy of 7.19 eV for PbTi₃O₇ and Sm–O nearest across (its joined cell's furthest atom, of O, moved 0.46 Å)"], "bonding": "shortest distance across 2.21 Å (Sm–O, the film's atom first); contacts within 1.17 times their covalent radii and 0.7 Å of both atoms' shortest: Sm–O 5.3 per nm² at 2.21–2.64 Å, S–Pb 2.7 per nm² at 2.66–2.78 Å", "structure": {"cell_A": [[3.808, 0.0, 0.0], [0.0, 19.754, 0.0], [0.0, 0.0, 53.76]], "symbols": "O Ti O O Ti O O Ti O O Ti O O Pb Ti O O O O Ti Pb O O Ti O O Ti O O Ti O O Ti O O Pb Ti O O O O Ti Pb O O Ti O O Ti O O Ti O O Ti O O Pb Ti O O O O Ti Pb O O Ti O O Ti O O Ti O O Ti O O Pb Ti O O O O Ti Pb O O Ti O O Ti O O Ti O O Ti O O Pb Ti O O O O Ti Pb O O Ti O O Ti O O Ti O O Ti O O Pb Ti O O O O Ti Pb O S Sm F F Sm S S Sm F F Sm S S Sm F F Sm S S Sm F F Sm S S Sm F F Sm S S Sm F F Sm S S Sm F F Sm S S Sm F F Sm S S Sm F F Sm S S Sm F F Sm S S Sm F F Sm S S Sm F F Sm S S Sm F F Sm S S Sm F F Sm S S Sm F F Sm S", "substrate_atoms": 132, "positions_from_the_learned_potential_A": [[0.96, 0.89, 6.66], [0.96, 5.83, 7.39], [0.96, 3.87, 7.14], [2.86, 5.77, 7.68], [0.96, 2.3, 7.94], [2.86, 1.98, 8.52], [0.95, 19.73, 9.15], [2.86, 6.42, 9.56], [0.95, 2.86, 9.94], [2.86, 4.82, 10.27], [2.85, 2.9, 10.41], [2.86, 0.94, 11.07], [2.86, 3.15, 12.23], [0.95, 4.88, 12.48], [2.86, 1.28, 13.01], [0.95, 1.48, 13.3], [2.86, 6.07, 13.5], [0.95, 4.05, 14.67], [2.86, 2.05, 14.87], [0.95, 2.26, 15.16], [2.86, 5.24, 15.69], [0.95, 0.38, 15.94], [0.95, 2.64, 17.11], [0.95, 0.67, 17.74], [0.95, 5.33, 18.02], [2.86, 0.75, 18.14], [0.95, 3.7, 18.7], [2.86, 3.44, 19.17], [0.95, 1.62, 19.61], [2.86, 1.36, 20.08], [0.95, 4.31, 20.64], [2.86, 6.31, 20.76], [2.86, 4.39, 21.04], [2.86, 2.49, 21.67], [2.84, 4.72, 22.86], [0.98, 6.51, 22.77], [2.86, 2.91, 23.75], [0.95, 3.13, 24.24], [2.85, 1.14, 23.94], [0.95, 5.13, 27.09], [2.85, 3.52, 25.7], [0.95, 3.39, 26.26], [2.85, 0.28, 26.28], [0.95, 1.83, 27.15], [0.96, 7.47, 6.66], [0.96, 12.41, 7.39], [0.96, 10.46, 7.14], [2.86, 12.35, 7.68], [0.96, 8.89, 7.94], [2.86, 8.57, 8.52], [0.95, 6.56, 9.15], [2.86, 13.0, 9.56], [0.95, 9.45, 9.94], [2.86, 11.4, 10.27], [2.85, 9.48, 10.41], [2.86, 7.53, 11.07], [2.86, 9.74, 12.23], [0.95, 11.46, 12.48], [2.86, 7.86, 13.01], [0.95, 8.07, 13.3], [2.86, 12.66, 13.5], [0.95, 10.63, 14.67], [2.86, 8.64, 14.87], [0.95, 8.84, 15.16], [2.86, 11.83, 15.69], [0.95, 6.97, 15.94], [0.95, 9.23, 17.11], [0.95, 7.25, 17.74], [0.95, 11.92, 18.02], [2.86, 7.33, 18.14], [0.95, 10.29, 18.7], [2.86, 10.03, 19.17], [0.95, 8.2, 19.61], [2.86, 7.94, 20.08], [0.95, 10.9, 20.64], [2.86, 12.89, 20.76], [2.86, 10.98, 21.04], [2.85, 8.97, 21.63], [2.86, 11.18, 22.84], [0.95, 12.95, 23.06], [2.86, 9.28, 23.62], [0.95, 9.42, 23.94], [2.86, 7.48, 23.9], [0.96, 12.12, 25.61], [2.86, 10.05, 25.41], [0.95, 10.26, 25.76], [2.85, 6.36, 26.37], [0.95, 9.41, 27.3], [0.96, 14.06, 6.66], [0.96, 19.0, 7.39], [0.96, 17.04, 7.14], [2.86, 18.94, 7.68], [0.96, 15.47, 7.94], [2.86, 15.15, 8.52], [0.95, 13.15, 9.15], [2.86, 19.59, 9.56], [0.95, 16.03, 9.94], [2.86, 17.99, 10.27], [2.85, 16.07, 10.41], [2.86, 14.11, 11.07], [2.86, 16.32, 12.23], [0.95, 18.04, 12.48], [2.86, 14.44, 13.01], [0.95, 14.65, 13.3], [2.86, 19.24, 13.5], [0.95, 17.22, 14.67], [2.86, 15.22, 14.87], [0.95, 15.43, 15.16], [2.86, 18.41, 15.69], [0.95, 13.55, 15.94], [0.95, 15.81, 17.11], [0.95, 13.84, 17.74], [0.95, 18.5, 18.02], [2.86, 13.92, 18.14], [0.95, 16.87, 18.7], [2.86, 16.61, 19.17], [0.95, 14.79, 19.61], [2.86, 14.53, 20.08], [0.95, 17.48, 20.64], [2.86, 19.48, 20.76], [2.86, 17.56, 21.04], [2.85, 15.58, 21.64], [2.85, 17.81, 22.84], [0.95, 19.61, 22.97], [2.86, 15.89, 23.61], [0.95, 16.03, 23.89], [2.85, 14.07, 24.0], [0.95, 18.83, 25.15], [2.86, 16.61, 25.44], [0.95, 17.1, 25.66], [2.86, 13.35, 26.33], [0.95, 17.19, 27.41], [0.96, 17.28, 47.1], [2.86, 15.3, 46.17], [2.86, 17.28, 44.65], [0.96, 15.3, 44.7], [0.95, 17.28, 43.15], [2.86, 15.31, 42.35], [0.95, 17.28, 40.33], [2.86, 15.31, 39.48], [2.86, 17.28, 37.89], [0.95, 15.31, 37.95], [0.95, 17.28, 36.36], [2.86, 15.31, 35.5], [0.95, 17.28, 33.49], [2.86, 15.35, 32.71], [2.86, 17.23, 31.1], [0.96, 15.29, 31.24], [0.96, 17.21, 29.52], [2.86, 15.1, 28.84], [0.96, 13.33, 47.1], [2.86, 11.35, 46.17], [2.86, 13.33, 44.65], [0.96, 11.35, 44.7], [0.95, 13.33, 43.15], [2.86, 11.35, 42.35], [0.95, 13.33, 40.33], [2.86, 11.35, 39.48], [2.86, 13.33, 37.89], [0.95, 11.35, 37.95], [0.95, 13.33, 36.36], [2.86, 11.35, 35.5], [0.95, 13.33, 33.49], [2.86, 11.32, 32.7], [2.86, 13.29, 31.28], [0.96, 11.35, 31.17], [0.95, 13.35, 29.89], [2.86, 11.6, 28.71], [0.96, 9.38, 47.1], [2.86, 7.4, 46.17], [2.86, 9.38, 44.65], [0.96, 7.4, 44.7], [0.95, 9.38, 43.15], [2.86, 7.4, 42.35], [0.95, 9.38, 40.33], [2.86, 7.4, 39.48], [2.86, 9.38, 37.89], [0.95, 7.4, 37.95], [0.95, 9.38, 36.36], [2.86, 7.4, 35.5], [0.95, 9.38, 33.49], [2.86, 7.39, 32.64], [2.86, 9.44, 30.98], [0.96, 7.39, 31.17], [0.96, 9.48, 29.43], [2.86, 7.33, 28.83], [0.96, 5.43, 47.1], [2.86, 3.45, 46.17], [2.86, 5.43, 44.65], [0.96, 3.45, 44.7], [0.95, 5.43, 43.15], [2.86, 3.45, 42.35], [0.95, 5.43, 40.33], [2.86, 3.45, 39.48], [2.86, 5.43, 37.89], [0.95, 3.45, 37.95], [0.95, 5.43, 36.36], [2.86, 3.45, 35.5], [0.95, 5.43, 33.49], [2.86, 3.44, 32.68], [2.86, 5.43, 31.16], [0.96, 3.47, 31.19], [0.95, 5.36, 29.63], [2.86, 3.49, 28.86], [0.96, 1.48, 47.1], [2.86, 19.25, 46.17], [2.86, 1.48, 44.65], [0.96, 19.26, 44.7], [0.95, 1.48, 43.15], [2.86, 19.26, 42.35], [0.95, 1.48, 40.33], [2.86, 19.26, 39.48], [2.86, 1.48, 37.89], [0.95, 19.26, 37.95], [0.95, 1.48, 36.36], [2.86, 19.26, 35.5], [0.95, 1.48, 33.49], [2.86, 19.27, 32.63], [2.86, 1.54, 31.16], [0.96, 19.27, 31.23], [0.95, 1.55, 29.57], [2.86, 19.33, 28.95]], "relaxed_positions_A": [[0.96, 0.89, 6.66], [0.96, 5.83, 7.39], [0.96, 3.87, 7.14], [2.86, 5.77, 7.68], [0.96, 2.3, 7.94], [2.86, 1.98, 8.52], [0.95, 19.73, 9.15], [2.86, 6.42, 9.56], [0.95, 2.86, 9.94], [2.86, 4.82, 10.27], [2.85, 2.9, 10.41], [2.86, 0.94, 11.07], [2.86, 3.15, 12.23], [0.95, 4.88, 12.48], [2.86, 1.28, 13.01], [0.95, 1.48, 13.3], [2.86, 6.07, 13.5], [0.95, 4.05, 14.67], [2.86, 2.05, 14.87], [0.95, 2.26, 15.16], [2.86, 5.24, 15.69], [0.95, 0.38, 15.94], [0.95, 2.64, 17.11], [0.95, 0.67, 17.74], [0.95, 5.33, 18.02], [2.86, 0.75, 18.14], [0.95, 3.7, 18.7], [2.86, 3.44, 19.17], [0.95, 1.62, 19.61], [2.86, 1.36, 20.08], [0.95, 4.31, 20.64], [2.86, 6.31, 20.76], [2.86, 4.39, 21.04], [2.86, 2.48, 21.65], [2.85, 4.72, 22.85], [0.96, 6.53, 22.81], [2.86, 2.93, 23.76], [0.95, 3.13, 24.23], [2.86, 1.15, 23.95], [0.95, 5.13, 27.08], [2.86, 3.56, 25.69], [0.95, 3.4, 26.24], [2.86, 0.28, 26.31], [0.95, 1.84, 27.09], [0.96, 7.47, 6.66], [0.96, 12.41, 7.39], [0.96, 10.46, 7.14], [2.86, 12.35, 7.68], [0.96, 8.89, 7.94], [2.86, 8.57, 8.52], [0.95, 6.56, 9.15], [2.86, 13.0, 9.56], [0.95, 9.45, 9.94], [2.86, 11.4, 10.27], [2.85, 9.48, 10.41], [2.86, 7.53, 11.07], [2.86, 9.74, 12.23], [0.95, 11.46, 12.48], [2.86, 7.86, 13.01], [0.95, 8.07, 13.3], [2.86, 12.66, 13.5], [0.95, 10.63, 14.67], [2.86, 8.64, 14.87], [0.95, 8.84, 15.16], [2.86, 11.83, 15.69], [0.95, 6.97, 15.94], [0.95, 9.23, 17.11], [0.95, 7.25, 17.74], [0.95, 11.92, 18.02], [2.86, 7.33, 18.14], [0.95, 10.29, 18.7], [2.86, 10.03, 19.17], [0.95, 8.2, 19.61], [2.86, 7.94, 20.08], [0.95, 10.9, 20.64], [2.86, 12.89, 20.76], [2.86, 10.98, 21.04], [2.86, 8.97, 21.63], [2.86, 11.18, 22.84], [0.95, 12.96, 23.1], [2.86, 9.31, 23.63], [0.95, 9.41, 23.95], [2.86, 7.49, 23.91], [0.95, 12.14, 25.61], [2.86, 10.08, 25.4], [0.95, 10.25, 25.78], [2.86, 6.37, 26.39], [0.95, 9.37, 27.28], [0.96, 14.06, 6.66], [0.96, 19.0, 7.39], [0.96, 17.04, 7.14], [2.86, 18.94, 7.68], [0.96, 15.47, 7.94], [2.86, 15.15, 8.52], [0.95, 13.15, 9.15], [2.86, 19.59, 9.56], [0.95, 16.03, 9.94], [2.86, 17.99, 10.27], [2.85, 16.07, 10.41], [2.86, 14.11, 11.07], [2.86, 16.32, 12.23], [0.95, 18.04, 12.48], [2.86, 14.44, 13.01], [0.95, 14.65, 13.3], [2.86, 19.24, 13.5], [0.95, 17.22, 14.67], [2.86, 15.22, 14.87], [0.95, 15.43, 15.16], [2.86, 18.41, 15.69], [0.95, 13.55, 15.94], [0.95, 15.81, 17.11], [0.95, 13.84, 17.74], [0.95, 18.5, 18.02], [2.86, 13.92, 18.14], [0.95, 16.87, 18.7], [2.86, 16.61, 19.17], [0.95, 14.79, 19.61], [2.86, 14.53, 20.08], [0.95, 17.48, 20.64], [2.86, 19.48, 20.76], [2.86, 17.56, 21.04], [2.86, 15.58, 21.63], [2.86, 17.81, 22.83], [0.95, 19.64, 23.0], [2.86, 15.9, 23.62], [0.95, 16.01, 23.89], [2.86, 14.08, 24.03], [0.95, 18.83, 25.15], [2.86, 16.62, 25.43], [0.95, 17.11, 25.68], [2.86, 13.35, 26.34], [0.95, 17.23, 27.41], [0.96, 17.28, 47.28], [2.86, 15.3, 46.35], [2.86, 17.28, 44.83], [0.96, 15.31, 44.88], [0.95, 17.28, 43.33], [2.86, 15.31, 42.53], [0.95, 17.28, 40.51], [2.86, 15.31, 39.66], [2.86, 17.28, 38.07], [0.95, 15.31, 38.13], [0.95, 17.28, 36.54], [2.86, 15.31, 35.68], [0.95, 17.28, 33.67], [2.86, 15.34, 32.85], [2.86, 17.24, 31.21], [0.95, 15.31, 31.32], [0.95, 17.23, 29.62], [2.86, 15.12, 28.88], [0.96, 13.33, 47.28], [2.86, 11.35, 46.35], [2.86, 13.33, 44.83], [0.96, 11.35, 44.88], [0.95, 13.33, 43.33], [2.86, 11.36, 42.53], [0.95, 13.33, 40.51], [2.86, 11.36, 39.66], [2.86, 13.33, 38.07], [0.95, 11.36, 38.13], [0.95, 13.33, 36.54], [2.86, 11.36, 35.68], [0.95, 13.33, 33.67], [2.86, 11.33, 32.84], [2.86, 13.29, 31.38], [0.95, 11.33, 31.26], [0.95, 13.34, 29.95], [2.86, 11.57, 28.73], [0.96, 9.38, 47.28], [2.86, 7.4, 46.35], [2.86, 9.38, 44.83], [0.96, 7.4, 44.88], [0.95, 9.38, 43.33], [2.86, 7.4, 42.53], [0.95, 9.38, 40.51], [2.86, 7.4, 39.66], [2.86, 9.38, 38.07], [0.95, 7.4, 38.13], [0.95, 9.38, 36.54], [2.86, 7.4, 35.68], [0.95, 9.38, 33.67], [2.86, 7.4, 32.77], [2.86, 9.42, 31.09], [0.95, 7.41, 31.25], [0.95, 9.44, 29.52], [2.86, 7.33, 28.87], [0.96, 5.43, 47.28], [2.86, 3.45, 46.35], [2.86, 5.43, 44.83], [0.96, 3.45, 44.88], [0.95, 5.43, 43.33], [2.86, 3.45, 42.53], [0.95, 5.43, 40.51], [2.86, 3.45, 39.66], [2.86, 5.43, 38.07], [0.95, 3.45, 38.13], [0.95, 5.43, 36.54], [2.86, 3.45, 35.68], [0.95, 5.43, 33.67], [2.86, 3.45, 32.83], [2.86, 5.43, 31.26], [0.95, 3.46, 31.3], [0.95, 5.36, 29.71], [2.86, 3.47, 28.89], [0.96, 1.48, 47.28], [2.86, 19.25, 46.35], [2.86, 1.48, 44.83], [0.96, 19.26, 44.88], [0.95, 1.48, 43.33], [2.86, 19.26, 42.53], [0.95, 1.48, 40.51], [2.86, 19.26, 39.66], [2.86, 1.48, 38.07], [0.95, 19.26, 38.13], [0.95, 1.48, 36.54], [2.86, 19.26, 35.68], [0.95, 1.48, 33.67], [2.86, 19.26, 32.78], [2.86, 1.53, 31.27], [0.95, 19.27, 31.31], [0.95, 1.53, 29.71], [2.86, 19.32, 28.99]], "largest_force_eV_per_A": 0.064}, "notes_on_the_results": {"warnings": ["The joined cell has rearranged, moving an atom of O in PbTi₃O₇ by 2.3 Å, and another search could end elsewhere."]}, "run_times": ["structure search with the learned potential PET-MAD and D3 (222 atoms): 735 s on 16 vCPUs (AMD EPYC).", "r²SCAN+rVV10 potentials and edges of a bulk crystal in our DFT code, 2 runs (6 to 22 atoms): 4 to 18 s each on 16 vCPUs (AMD EPYC).", "HSE06 band edges of a bulk crystal in our DFT code (22 atoms): 10 s on 60 vCPUs (AMD EPYC).", "HSE06 band edges of a bulk crystal in our DFT code (6 atoms): 72 s on 16 vCPUs (Intel Xeon).", "r²SCAN+rVV10 relaxation of a slab in our DFT code, 6 runs (90 to 222 atoms): 130 to 2,729 s each on 16 vCPUs (Intel Xeon).", "r²SCAN+rVV10 single point of a slab in our DFT code, 2 runs (222 atoms): 222 to 287 s each on 60 vCPUs (Intel Xeon).", "r²SCAN+rVV10 single point of a slab in our DFT code, 3 runs (90 to 132 atoms): 100 to 134 s each on 16 vCPUs (AMD EPYC, Intel Xeon)."]}